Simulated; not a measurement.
{"material": "P4₁2₁2 MgAs₄(100) on F-43m ZnSe(110)", "family": "junctions of semiconductors and insulators", "design": {"substrate": "ZnSe", "film": "MgAs4", "fit": 1}, "method": "One abrupt interface between two stoichiometric slabs in vacuum, at 0 K, with the film strained to the substrate. Indices are on the axes of each space group's standard setting. Each crystal was relaxed beforehand in r²SCAN+rVV10 in VASP. The learned potential PET-MAD ranked its faces and endings, and with D3 chose the arrangement, and but for magnetic metals and some other magnets set the film's thinning and inner displacements and each slab's far face, which DFT holds as they are. r²SCAN+rVV10 in our DFT code (PAW, 480 eV, dipole correction) relaxed up to 6 Å on each side of the interface, and the same atoms of each slab alone, for up to three pairs of endings. The values are those of the pair with the highest work of separation less the cost of its two cuts, which is the potential's less what the bare slabs gain in DFT. Band edges are those of the unstrained bulk crystals in HSE06, plus any spin–orbit shift from r²SCAN in VASP, lined up by the atoms' potentials in each slab's middle, and followed to the interface along any field there.", "check_against_measurements": {"summary": "The valence offsets were compared with published measurements on 103 pairs, whatever face was measured, and the conduction offsets on 40, many of them derived from measured gaps. They were 0.91 and 0.93 eV off (root mean square). Half of the valence offsets were within 0.38 eV, but 19 missed by over 1 eV, and the worst by 3.9 eV. Sorted afterwards, those with a face that is said to be made neutral by a partly filled plane, or with a warning of a field, did no better than predicting no change, and those with a gap of over 6 eV were about 1.2 eV off. The work and the dipole are unchecked. About a fifth of the library was added after this comparison: most of its magnets, ordered alloys and semimetals, every crystal of over 24 atoms, and those with Pr, Nd or a noble gas.", "properties": {"valence offset": {"bar": "missed, with a mean error in a change of 0.92 eV, against a bar of 0.35 and 1.76 for predicting no change", "least_change_taken_as_resolved": "0.95 eV"}, "conduction offset": {"bar": "missed, with a mean error in a change of 0.70 eV, against a bar of 0.35 and 1.42 for predicting no change", "least_change_taken_as_resolved": "0.95 eV"}}}, "known_limit": "Our DFT code often warns that a k-mesh, which is shifted off Γ, lacks the crystal's symmetry. For 107 bulk crystals with that warning, the HSE06 gaps were within 0.1 eV of VASP's. Its effect on the slabs is untested.", "warnings": ["Nothing tests how far the two crystals would react in time, or whether this interface could be grown. Other faces, endings or oxygen contents can give very different values."], "caution": "Some of these results are doubtful; see the notes after them.", "substrate": {"formula": "ZnSe", "space_group": "F-43m", "lattice_lengths_A": [5.645, 5.645, 5.645], "face": "(110)", "cells_in_the_ending": 1, "outer_planes_before_relaxing": "ZnSe, ZnSe at 2.0 Å", "on_the_relaxed_bare_face": "each element's outermost atom lies at a depth of 0.0 Å for Se and 0.6 Å for Zn", "hse06_gap_eV": 2.34, "r2scan_rvv10_gap_without_spin_orbit_coupling_eV": 1.87, "spin_orbit_coupling_included": true, "bare_ionisation_energy_eV": 6.18, "bare_electron_affinity_eV": 3.84}, "film": {"formula": "MgAs4", "space_group": "P4_12_12", "lattice_lengths_A": [5.401, 5.401, 15.846], "face": "(100)", "cells_in_the_ending": 1, "outer_planes_before_relaxing": "Mg, As at 0.9 Å, As₂ at 1.5 Å, As at 2.0 Å (the cut goes through a plane of As₃, and leaves it partly filled, with As)", "on_the_relaxed_bare_face": "each element's outermost atom lies at a depth of 0.0 Å for As and 0.3 Å for Mg", "note": "The lattice lengths are the unstrained crystal's, and the bare levels the strained film's.", "hse06_gap_eV": 1.4, "r2scan_rvv10_gap_without_spin_orbit_coupling_eV": 1.08, "spin_orbit_coupling_included": true, "bare_ionisation_energy_eV": 4.98, "bare_electron_affinity_eV": 3.58}, "fit": "1 cell of MgAs₄(100) on 4 of ZnSe(110), with [010] along [001], in 90.1 Å² and 170 atoms; the film is strained by +4.5% and +0.8% in the plane and −2.2% along its normal", "values": {"valence_offset_eV": 1.03, "conduction_offset_eV": 0.09, "work_of_separation_J_per_m2": 0.58, "shortest_distance_across_A": 2.4, "interface_dipole_eV": -0.17, "alignment": "between types I and II, as the two conduction edges are nearly level"}, "standard_errors": {}, "definitions": {"valence_offset_eV": "The film's valence edge less the substrate's.", "conduction_offset_eV": "The film's conduction edge less the substrate's.", "work_of_separation_J_per_m2": "The energy to part the interface into two relaxed slabs, with the film still strained.", "shortest_distance_across_A": "The shortest distance between an atom of the substrate and one of the film.", "interface_dipole_eV": "How far joining raises the film's levels against the substrate's, from where a common vacuum level puts them."}, "search": ["the learned potential PET-MAD, with D3's dispersion, relaxed 32 placings of 2 pairs of endings, and has a work of separation of 0.61 J/m² for this one", "ZnSe ends, before relaxing and in one cell of its face, in ZnSe, ZnSe at 2.0 Å", "MgAs₄ ends, before relaxing and in one cell of its face, in Mg, As at 0.9 Å, As₂ at 1.5 Å, As at 2.0 Å (the cut goes through a plane of As₃, and leaves it partly filled, with As)", "MgAs₄ is chiral, and the search may have laid it in either hand"], "other_endings": ["in the same DFT with MgAs₄ ending in Mg, As at 1.1 Å, As at 1.5 Å, As at 2.0 Å (the cut goes through a plane of As₂, and leaves it partly filled, with As), which ranks 0.06 J/m² behind: valence offset +0.15 eV, conduction offset −0.79 eV, dipole −0.79 eV and work of separation 0.46 J/m², with a bare ionisation energy of 5.24 eV for MgAs₄ and As–Zn nearest across (its joined cell's furthest atom, of Mg, moved 0.81 Å; less sure, for states deep in a bare slab's gap)"], "bonding": "shortest distance across 2.40 Å (As–Zn, the film's atom first); contacts within 1.17 times their covalent radii and 0.7 Å of both atoms' shortest: As–Zn 2.2 per nm² at 2.40–2.46 Å, Mg–Se 1.1 per nm² at 2.50 Å, As–Se 1.1 per nm² at 2.62 Å", "structure": {"cell_A": [[0.0, 5.645, 0.0], [-15.966, 0.0, 0.0], [0.0, 0.0, 57.6]], "symbols": "Zn Se Zn Se Zn Se Zn Se Zn Se Zn Se Zn Se Zn Se Zn Se Zn Se Zn Se Zn Se Zn Se Zn Se Zn Se Zn Se Zn Se Zn Se Zn Se Zn Se Zn Se Zn Se Zn Se Zn Se Zn Se Zn Se Zn Se Zn Se Zn Se Zn Se Zn Se Zn Se Zn Se Zn Se Zn Se Zn Se Zn Se Zn Se Zn Se Zn Se Mg As As As As Mg As As As As As As As As Mg Mg As As As As As As As As Mg Mg As As As As As As As As Mg Mg As As As As As As As As Mg Mg As As As As As As As As Mg Mg As As As As As As As As Mg Mg As As As As As As As As Mg Mg As As As As As As As As Mg As As As As Mg", "substrate_atoms": 80, "positions_from_the_learned_potential_A": [[-9.98, 3.24, 7.61], [-7.99, 4.36, 6.98], [-11.97, 5.63, 9.05], [-9.98, 1.41, 9.15], [-9.98, 2.83, 11.15], [-11.97, 4.25, 11.11], [-11.97, 0.0, 13.12], [-9.98, 1.41, 13.12], [-9.98, 2.82, 15.12], [-11.97, 4.23, 15.12], [-11.97, 0.0, 17.11], [-9.98, 1.41, 17.11], [-9.98, 2.82, 19.11], [-11.97, 4.23, 19.11], [-11.98, 0.02, 21.05], [-9.96, 1.38, 21.03], [-9.9, 2.85, 22.94], [-11.97, 4.2, 23.01], [-12.0, 0.02, 24.93], [-9.88, 1.23, 24.73], [-5.99, 3.24, 7.61], [-3.99, 4.36, 6.98], [-7.98, 5.63, 9.05], [-5.99, 1.41, 9.15], [-5.99, 2.83, 11.15], [-7.98, 4.25, 11.11], [-7.98, 0.0, 13.12], [-5.99, 1.41, 13.12], [-5.99, 2.82, 15.12], [-7.98, 4.23, 15.12], [-7.98, 0.0, 17.11], [-5.99, 1.41, 17.11], [-5.99, 2.82, 19.11], [-7.98, 4.23, 19.11], [-7.93, 5.64, 21.1], [-5.96, 1.43, 21.15], [-6.0, 2.76, 23.23], [-7.91, 4.24, 23.12], [-7.79, 5.53, 25.24], [-5.94, 1.52, 25.35], [-2.0, 3.24, 7.61], [-0.0, 4.36, 6.98], [-3.99, 5.63, 9.05], [-2.0, 1.41, 9.15], [-1.99, 2.83, 11.15], [-3.99, 4.25, 11.11], [-3.99, 0.0, 13.12], [-2.0, 1.41, 13.12], [-2.0, 2.82, 15.12], [-3.99, 4.23, 15.12], [-3.99, 0.0, 17.11], [-2.0, 1.41, 17.11], [-2.0, 2.82, 19.11], [-3.99, 4.23, 19.11], [-3.99, 5.63, 21.1], [-2.01, 1.43, 21.15], [-2.03, 2.78, 23.2], [-4.0, 4.23, 23.14], [-3.97, 0.37, 24.72], [-2.02, 1.58, 25.33], [-13.97, 3.24, 7.61], [-11.98, 4.36, 6.98], [-15.96, 5.63, 9.05], [-13.97, 1.41, 9.15], [-13.97, 2.83, 11.15], [-15.97, 4.25, 11.11], [0.0, 0.0, 13.12], [-13.97, 1.41, 13.12], [-13.97, 2.82, 15.12], [0.0, 4.23, 15.12], [0.0, 0.0, 17.11], [-13.97, 1.41, 17.11], [-13.97, 2.82, 19.11], [0.0, 4.23, 19.11], [-0.03, 0.01, 21.07], [-13.99, 1.41, 21.12], [-13.97, 2.86, 23.08], [-0.02, 4.22, 23.1], [-0.15, 0.32, 24.7], [-14.01, 1.44, 25.14], [-14.04, 0.17, 50.32], [-11.94, 1.76, 50.62], [-8.8, 0.09, 49.79], [-0.32, 1.28, 49.86], [-13.19, 3.43, 49.39], [-1.69, 5.26, 48.31], [-10.78, 0.76, 48.71], [-7.99, 4.08, 48.36], [-14.82, 2.08, 48.09], [-3.81, 3.49, 47.95], [-11.88, 4.49, 47.62], [-6.5, 0.15, 47.47], [-15.74, 4.06, 47.0], [-2.64, 1.71, 46.8], [-9.84, 2.85, 46.75], [-13.81, 0.13, 46.16], [-5.02, 4.41, 46.05], [-7.81, 1.26, 45.7], [-1.12, 2.99, 45.33], [-11.82, 1.76, 45.23], [-3.83, 0.63, 44.98], [-9.08, 5.03, 44.79], [-15.83, 1.1, 44.58], [-13.04, 3.59, 44.2], [-5.84, 2.3, 44.07], [-1.82, 5.12, 43.51], [-10.59, 0.78, 43.39], [-7.83, 3.92, 43.01], [-14.56, 2.21, 42.81], [-3.83, 3.45, 42.61], [-11.82, 4.58, 42.34], [-6.57, 0.17, 42.15], [-15.79, 4.1, 41.93], [-2.61, 1.61, 41.57], [-9.82, 2.9, 41.43], [-13.83, 0.08, 40.87], [-5.06, 4.43, 40.74], [-7.82, 1.28, 40.38], [-1.09, 3.0, 40.16], [-11.83, 1.75, 39.97], [-3.83, 0.63, 39.7], [-9.08, 5.03, 39.51], [-15.83, 1.1, 39.3], [-13.04, 3.59, 38.92], [-5.84, 2.3, 38.79], [-1.82, 5.12, 38.23], [-10.59, 0.78, 38.11], [-7.83, 3.92, 37.73], [-14.56, 2.21, 37.53], [-3.83, 3.45, 37.33], [-11.82, 4.58, 37.06], [-6.57, 0.17, 36.87], [-15.79, 4.1, 36.65], [-2.61, 1.61, 36.29], [-9.82, 2.9, 36.15], [-13.83, 0.08, 35.59], [-5.06, 4.43, 35.46], [-7.82, 1.28, 35.1], [-1.09, 3.0, 34.88], [-11.83, 1.75, 34.69], [-3.83, 0.63, 34.42], [-9.08, 5.03, 34.23], [-15.83, 1.1, 34.02], [-13.04, 3.59, 33.64], [-5.84, 2.3, 33.51], [-1.82, 5.12, 32.95], [-10.59, 0.78, 32.83], [-7.83, 3.92, 32.45], [-14.56, 2.21, 32.25], [-3.82, 3.44, 31.97], [-11.83, 4.59, 31.8], [-6.5, 0.14, 31.66], [-15.88, 4.02, 31.33], [-2.68, 1.54, 30.88], [-9.84, 2.91, 30.97], [-13.98, 0.03, 30.36], [-5.06, 4.46, 30.13], [-7.82, 1.32, 30.01], [-1.16, 2.94, 29.5], [-11.98, 1.69, 29.71], [-3.85, 0.6, 28.97], [-8.86, 4.96, 29.16], [-15.81, 1.07, 28.58], [-13.11, 3.55, 28.52], [-5.93, 2.29, 28.38], [-10.57, 0.64, 28.06], [-7.55, 4.14, 27.25], [-14.94, 2.77, 27.13], [-11.55, 4.4, 26.91], [-9.58, 2.69, 26.73]], "relaxed_positions_A": [[-9.98, 3.24, 7.61], [-7.99, 4.36, 6.98], [-11.97, 5.63, 9.05], [-9.98, 1.41, 9.15], [-9.98, 2.83, 11.15], [-11.97, 4.25, 11.11], [-11.97, 0.0, 13.12], [-9.98, 1.41, 13.12], [-9.98, 2.82, 15.12], [-11.97, 4.23, 15.12], [-11.97, 0.0, 17.11], [-9.98, 1.41, 17.11], [-9.98, 2.82, 19.11], [-11.97, 4.23, 19.11], [-11.98, 0.03, 21.06], [-9.96, 1.38, 21.02], [-9.91, 2.86, 22.95], [-11.99, 4.21, 23.0], [-12.03, 0.02, 24.94], [-9.9, 1.22, 24.71], [-5.99, 3.24, 7.61], [-3.99, 4.36, 6.98], [-7.98, 5.63, 9.05], [-5.99, 1.41, 9.15], [-5.99, 2.83, 11.15], [-7.98, 4.25, 11.11], [-7.98, 0.0, 13.12], [-5.99, 1.41, 13.12], [-5.99, 2.82, 15.12], [-7.98, 4.23, 15.12], [-7.98, 0.0, 17.11], [-5.99, 1.41, 17.11], [-5.99, 2.82, 19.11], [-7.98, 4.23, 19.11], [-7.93, 5.64, 21.11], [-5.96, 1.43, 21.14], [-6.01, 2.76, 23.22], [-7.92, 4.24, 23.11], [-7.81, 5.53, 25.24], [-5.96, 1.52, 25.33], [-2.0, 3.24, 7.61], [-0.0, 4.36, 6.98], [-3.99, 5.63, 9.05], [-2.0, 1.41, 9.15], [-1.99, 2.83, 11.15], [-3.99, 4.25, 11.11], [-3.99, 0.0, 13.12], [-2.0, 1.41, 13.12], [-2.0, 2.82, 15.12], [-3.99, 4.23, 15.12], [-3.99, 0.0, 17.11], [-2.0, 1.41, 17.11], [-2.0, 2.82, 19.11], [-3.99, 4.23, 19.11], [-3.99, 5.63, 21.1], [-2.01, 1.44, 21.14], [-2.03, 2.78, 23.22], [-4.0, 4.22, 23.12], [-3.98, 0.37, 24.71], [-2.03, 1.57, 25.33], [-13.97, 3.24, 7.61], [-11.98, 4.36, 6.98], [-15.96, 5.63, 9.05], [-13.97, 1.41, 9.15], [-13.97, 2.83, 11.15], [-15.97, 4.25, 11.11], [0.0, 0.0, 13.12], [-13.97, 1.41, 13.12], [-13.97, 2.82, 15.12], [0.0, 4.23, 15.12], [0.0, 0.0, 17.11], [-13.97, 1.41, 17.11], [-13.97, 2.82, 19.11], [0.0, 4.23, 19.11], [-0.04, 0.0, 21.08], [-14.0, 1.41, 21.12], [-13.98, 2.85, 23.1], [-0.03, 4.23, 23.1], [-0.14, 0.32, 24.73], [-14.02, 1.47, 25.16], [-14.03, 0.17, 50.38], [-11.92, 1.76, 50.68], [-8.78, 0.09, 49.85], [-0.31, 1.29, 49.92], [-13.18, 3.43, 49.45], [-1.68, 5.26, 48.37], [-10.77, 0.76, 48.77], [-7.98, 4.08, 48.42], [-14.81, 2.08, 48.15], [-3.8, 3.5, 48.01], [-11.87, 4.49, 47.68], [-6.49, 0.16, 47.53], [-15.72, 4.06, 47.06], [-2.62, 1.71, 46.86], [-9.83, 2.85, 46.81], [-13.79, 0.13, 46.22], [-5.0, 4.41, 46.11], [-7.8, 1.26, 45.76], [-1.11, 2.99, 45.39], [-11.8, 1.76, 45.29], [-3.82, 0.63, 45.04], [-9.07, 5.03, 44.85], [-15.82, 1.1, 44.64], [-13.03, 3.59, 44.26], [-5.82, 2.3, 44.13], [-1.81, 5.12, 43.57], [-10.58, 0.78, 43.45], [-7.82, 3.92, 43.07], [-14.55, 2.21, 42.87], [-3.81, 3.45, 42.67], [-11.8, 4.58, 42.4], [-6.56, 0.17, 42.21], [-15.78, 4.1, 41.99], [-2.6, 1.61, 41.63], [-9.81, 2.9, 41.49], [-13.82, 0.08, 40.93], [-5.05, 4.43, 40.8], [-7.81, 1.28, 40.43], [-1.08, 3.0, 40.22], [-11.82, 1.75, 40.03], [-3.82, 0.63, 39.76], [-9.07, 5.03, 39.57], [-15.82, 1.1, 39.36], [-13.03, 3.59, 38.98], [-5.82, 2.3, 38.85], [-1.81, 5.12, 38.29], [-10.58, 0.78, 38.17], [-7.82, 3.92, 37.79], [-14.55, 2.21, 37.59], [-3.81, 3.45, 37.39], [-11.8, 4.58, 37.12], [-6.56, 0.17, 36.93], [-15.78, 4.1, 36.71], [-2.6, 1.61, 36.35], [-9.81, 2.9, 36.21], [-13.82, 0.08, 35.65], [-5.05, 4.43, 35.52], [-7.81, 1.28, 35.15], [-1.08, 3.0, 34.94], [-11.82, 1.75, 34.75], [-3.82, 0.63, 34.48], [-9.07, 5.03, 34.29], [-15.82, 1.1, 34.08], [-13.03, 3.59, 33.7], [-5.82, 2.3, 33.57], [-1.81, 5.12, 33.01], [-10.58, 0.78, 32.89], [-7.82, 3.92, 32.51], [-14.55, 2.21, 32.31], [-3.8, 3.44, 31.99], [-11.82, 4.59, 31.85], [-6.5, 0.15, 31.71], [-15.86, 4.02, 31.37], [-2.67, 1.55, 30.9], [-9.84, 2.9, 31.04], [-13.96, 0.04, 30.41], [-5.04, 4.49, 30.17], [-7.82, 1.32, 30.05], [-1.11, 2.92, 29.52], [-11.95, 1.7, 29.73], [-3.85, 0.63, 28.98], [-8.85, 4.97, 29.18], [-15.79, 1.02, 28.62], [-13.09, 3.54, 28.55], [-5.91, 2.36, 28.46], [-10.58, 0.62, 28.07], [-7.58, 4.14, 27.26], [-14.98, 2.78, 27.21], [-11.57, 4.37, 26.9], [-9.59, 2.67, 26.72]], "largest_force_eV_per_A": 0.029}, "notes_on_the_results": {"warnings": ["Alone, the slab of MgAs₄ has states deep in its gap, as a face that isn't fully reconstructed does. Its bare levels, the dipole and the work may therefore be far from a real surface's, and so may the line-up where the crystals hardly bond."]}, "run_times": ["structure search with the learned potential PET-MAD and D3 (170 atoms): 379 s on 16 vCPUs (AMD EPYC).", "r²SCAN+rVV10 potentials and edges of a bulk crystal in our DFT code, 2 runs (2 to 20 atoms): 5 to 9 s each on 16 vCPUs (AMD EPYC, Intel Xeon).", "HSE06 band edges of a bulk crystal in our DFT code, 2 runs (2 to 20 atoms): 6 to 27 s each on 16 vCPUs (AMD EPYC).", "r²SCAN+rVV10 relaxation of a slab in our DFT code, 5 runs (80 to 170 atoms): 54 to 2,114 s each on 16 vCPUs (AMD EPYC, Intel Xeon).", "r²SCAN+rVV10 single point of a slab in our DFT code, 5 runs (80 to 170 atoms): 79 to 430 s each on 16 vCPUs (AMD EPYC, Intel Xeon)."]}